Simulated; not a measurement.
{"formula": "Ca2Mg3Si4", "space_group": "C2/m", "property": "plasma frequency and Fermi velocity", "method": {"name": "r²SCAN", "program": "The DFT code and BoltzTraP2 26.3.1", "known_error": "In our tests on 28 metals, its plasma frequencies missed the measured ones by 13% in the median and were mostly too high, most of all in the magnets Fe and FeSn, at 1.7 and 2.6 times the measured."}, "notes": ["The sums over the Fermi surface are at 300 K, without spin–orbit coupling. The plasma frequency is Drude's, unscreened. All electrons are taken to have one mean free path λ, which isn't calculated. Correlations that make electrons heavier are left out."], "caution": "Some of these results are doubtful; see the notes after them.", "values": {"plasma_frequency_eV": 2.24, "rms_fermi_velocity_1e5_m_per_s": 3.83, "resistivity_times_mean_free_path_1e-16_ohm_m2": 41.3, "lowest_plasma_frequency_eV": 1.2, "highest_plasma_frequency_eV": 2.73, "resistivity_times_mean_free_path_along_best_axis_1e-16_ohm_m2": 30.2, "resistivity_times_mean_free_path_along_worst_axis_1e-16_ohm_m2": 108}, "structure": {"cell": {"a": 12.008, "b": 4.371, "c": 14.75, "beta": 95.76}, "sites": [["Ca", "4i", 0.0492, 0, 0.3653], ["Ca", "4i", 0.1362, 0, 0.0943], ["Mg", "4i", 0.1267, 0, 0.8531], ["Mg", "4i", 0.2247, 0, 0.5696], ["Mg", "4i", 0.3245, 0, 0.2949], ["Si", "4i", 0.299, 0, 0.7516], ["Si", "4i", 0.4024, 0, 0.4729], ["Si", "4i", 0.427, 0, 0.0495], ["Si", "4i", 0.4938, 0, 0.7936]], "relaxed_in": "r²SCAN", "starting_structure": "a guess, made by putting other elements into another crystal's structure, and relaxing or resizing it with learned potentials"}, "ground_state": {"method": "r²SCAN", "program": "dft", "energy_above_hull_meV_per_atom": 26, "magnetic_order": "none"}, "notes_on_the_results": {"notes": ["The plasma frequency is 2.73 eV along b, 2.48 along a and 1.20 normal to the ab plane, with a root mean square of 2.24. On their own k-mesh, these sums have 0.28 states per eV and atom at the Fermi level.", "The resistivity times λ is 30.2 × 10⁻¹⁶ Ω m² along b, 33.0 along a and 108 normal to the ab plane, with a harmonic mean of 41.3.", "A check of the slopes at some points suggests that the interpolation makes the plasma frequency about 4% too low."]}, "run_times": {"this_property": ["r²SCAN single point with band energies, 17 runs (18 atoms, 144 k-points): from 15 s (bands at 69 k-points) to 89 s (bands at 1,603 k-points) on 16 vCPUs (AMD EPYC), summing to 15 min.", "BoltzTraP2, band interpolation and Boltzmann transport, 4 runs (18 atoms, 7 bands): from 3 s (69 irreducible k-points) to 10 s (1,159 irreducible k-points) on 4 vCPUs (AMD EPYC), summing to 22 s.", "BoltzTraP2, band interpolation and Boltzmann transport, 2 runs (18 atoms, 7 bands): 67 s (3,310 irreducible k-points) and 4.0 min (9,615 irreducible k-points) on 32 vCPUs (AMD EPYC).", "Together these used 6.9 vCPU-hours."]}}